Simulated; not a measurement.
{"title": "Zn dissolved in Ti₃SiC₂", "series": ["Guests in Ti₃SiC₂, between the sites", "Guests in Ti₃SiC₂, on the C site", "Guests in Ti₃SiC₂, on the Si site", "Guests in Ti₃SiC₂, on the Ti site", "Zn in conducting carbides, between the sites", "Zn in conducting carbides, on a metal's site", "Zn in conducting carbides, on a non-metal's site"], "method": "Plane-wave PAW DFT in our DFT code, in a neutral periodic cell of the ideal crystal, of fixed size, at 0 K, with no zero-point energy or spin–orbit coupling. The learned potential PET-OMat-S 1.0 proposed starting structures, and gives none of the values. r²SCAN relaxed them with quicker settings: a 2×2×2 k-mesh, a smearing of 0.2 eV, coarser grids, larger cores for a host's late metals, and plane waves that fade out around 390 eV. r²SCAN's energies are single points at those structures, on a 6×6×4 mesh (interpolated from a coarser one) with that cutoff at 390 eV and a search for lower electronic and magnetic states, and are extrapolated from a smearing of 0.1 eV to none. PBEsol, RPBE and optB86b-vdW gave single points on the coarse mesh, with spin only where r²SCAN has moments and with those structures stretched to each one's own lattice, and take r²SCAN's correction for the mesh.", "definitions": "A solution energy is that of putting one guest atom in the crystal, and is positive where that costs energy. The guest comes from hexagonal close-packed Zn. A removed host atom joins its own pure element (hexagonal close-packed Ti; diamond-cubic Si; diamond), so energies for different sites aren't for one equilibrium. A relaxation volume is by how much the defect would swell the crystal at a fixed shape (which the bulk modulus also assumes), from the cell's pressure. The strain energy is roughly what that swelling would take off the solution energy, and hasn't been taken off.", "known_errors": "These solution energies haven't been checked against measurements. In tests, a final mesh 1.6 times as dense moved 9 solution energies by 0.03 eV on average (0.9% of their size, and 0.06 eV at most). Cells of twice the size moved 15 solution energies by 0.05 eV on average (1.4% of their size, and 0.19 eV at most). VASP in our DFT code's place moved 9 solution energies by 0.01 eV on average (0.3% of their size, and 0.03 eV at most).", "host": {"name": "Ti₃SiC₂", "structure": "layered MAX phase", "space_group": "P6_3/mmc (194)", "r²SCAN lattice constants, Å": [3.067, 3.067, 17.681], "r²SCAN bulk modulus, GPa": 193, "supercell": "192 sites, at least 12.27 Å from their images", "formation energy, eV per atom": {"r²SCAN": -0.97, "PBEsol": -0.93, "RPBE": -0.86, "optB86b-vdW": -0.93}, "r²SCAN mean Bader charges, e": {"Ti": 1.62, "Si": -1.04, "C": -1.92}}, "sites": {"on the Ti site": {"solution energy, eV": {"against pure Ti": {"r²SCAN": 3.78, "PBEsol": 3.81, "RPBE": 3.62, "optB86b-vdW": 3.74}}, "agreement": "r²SCAN, PBEsol, RPBE and optB86b-vdW put it from 3.62 to 3.81 eV, a spread of 5% of r²SCAN's value.", "in r²SCAN": {"guest's nearest atoms' distances, Å": {"C": [2.12, 2.12, 2.13], "Si": [2.73, 2.73, 2.76]}, "guest's Bader charge, e": 0.73, "guest's Bader volume, Å³": 10.6, "guest's moment, μB": 0.0, "relaxation volume, Å³": 1.3, "those distances in the perfect crystal, Å": {"C": [2.09, 2.09, 2.09], "Si": [2.7, 2.7, 2.7]}, "guest's distance from the site, Å": 0.04, "largest move of a host atom, Å": 0.06, "strain energy of the fixed cell, eV": 0.0, "atoms around the guest (x y z from it, Å)": "C 0.00 -1.82 1.09; C 1.58 0.91 1.09; C -1.58 0.91 1.09; Si 0.00 1.75 -2.09; Si -1.52 -0.87 -2.09; Si 1.55 -0.89 -2.10; Ti -1.52 -0.88 2.34; Ti 0.00 1.76 2.34; Ti 1.53 -0.88 2.35; Ti -1.51 -2.64 -0.03; Ti 1.53 2.63 -0.03; Ti 1.51 -2.64 -0.03; Ti 3.04 0.01 -0.03; Ti -3.04 0.01 -0.03; Ti -1.53 2.63 -0.03", "each Wyckoff site's energy over the lowest, with the quicker settings, eV": [["2a", 1.56], ["4f", 0.0]]}}, "on the Si site": {"solution energy, eV": {"against pure Si": {"r²SCAN": 0.62, "PBEsol": 0.93, "RPBE": 0.67, "optB86b-vdW": 0.75}}, "agreement": "r²SCAN, PBEsol, RPBE and optB86b-vdW put it from 0.62 to 0.93 eV, a spread of 50% of r²SCAN's value.", "in r²SCAN": {"guest's nearest atoms' distances, Å": {"Ti": [2.73, 2.73, 2.73, 2.73, 2.73, 2.73], "Si": [2.97, 2.97, 2.98, 2.98, 2.98, 2.98]}, "guest's Bader charge, e": -0.71, "guest's Bader volume, Å³": 17.8, "guest's moment, μB": 0.0, "relaxation volume, Å³": 3.2, "those distances in the perfect crystal, Å": {"Ti": [2.7, 2.7, 2.7, 2.7, 2.7, 2.7], "Si": [3.07, 3.07, 3.07, 3.07, 3.07, 3.07]}, "guest's distance from the site, Å": 0.0, "largest move of a host atom, Å": 0.1, "strain energy of the fixed cell, eV": 0.0, "atoms around the guest (x y z from it, Å)": "Ti -1.53 0.88 -2.08; Ti 1.53 0.88 2.08; Ti -1.53 0.88 2.08; Ti 0.00 -1.77 -2.08; Ti 0.00 -1.77 2.08; Ti 1.53 0.88 -2.08; Si 1.52 2.55 0.00; Si -1.45 -2.59 0.00; Si 1.46 -2.59 0.00; Si 2.98 0.03 0.00; Si -2.98 0.05 0.00; Si -1.53 2.56 0.00"}}, "on the C site": {"solution energy, eV": {"against pure C": {"r²SCAN": 5.09, "PBEsol": 4.87, "RPBE": 4.8, "optB86b-vdW": 4.83}}, "agreement": "r²SCAN, PBEsol, RPBE and optB86b-vdW put it from 4.80 to 5.09 eV, a spread of 6% of r²SCAN's value.", "in r²SCAN": {"guest's nearest atoms' distances, Å": {"Ti": [2.31, 2.31, 2.31, 2.42, 2.42, 2.42]}, "guest's Bader charge, e": -1.0, "guest's Bader volume, Å³": 16.2, "guest's moment, μB": 0.0, "relaxation volume, Å³": 12.9, "those distances in the perfect crystal, Å": {"Ti": [2.09, 2.09, 2.09, 2.19, 2.19, 2.19]}, "guest's distance from the site, Å": 0.16, "largest move of a host atom, Å": 0.31, "strain energy of the fixed cell, eV": 0.04, "atoms around the guest (x y z from it, Å)": "Ti -1.74 -1.01 -1.14; Ti 0.00 2.01 -1.14; Ti 1.74 -1.00 -1.14; Ti -1.64 0.94 1.51; Ti 0.00 -1.89 1.51; Ti 1.64 0.95 1.51; C 1.55 -2.67 0.14; C -1.54 2.68 0.14; C -1.55 -2.67 0.15; C -3.09 -0.01 0.14; C 3.09 -0.01 0.14; C 1.54 2.68 0.15; C -1.54 -0.89 2.72; C 0.00 1.78 2.72; C 1.54 -0.89 2.72; Si -1.55 0.90 -3.00; Si 0.00 -1.79 -3.00; Si 1.55 0.90 -3.00"}}, "added, as an interstitial": {"solution energy, eV": {"r²SCAN": 1.19, "PBEsol": 1.28, "RPBE": 1.35, "optB86b-vdW": 1.41}, "agreement": "r²SCAN, PBEsol, RPBE and optB86b-vdW put it from 1.19 to 1.41 eV, a spread of 18% of r²SCAN's value.", "in r²SCAN": {"form": "The guest lies off the sites, 1.76 Å from the nearest. Empty or shared sites: Si (1.8 Å from the guest), Si (1.8 Å from the guest), Si (1.8 Å from the guest). An atom of Si lies off the sites, 2.31 Å from the guest. An atom of Si lies off the sites, 2.31 Å from the guest. An atom of Si lies off the sites, 2.3 Å from the guest.", "guest's nearest atoms' distances, Å": {"Si": [2.3, 2.31, 2.31], "Ti": [2.71, 2.71, 2.72, 2.72, 2.72, 2.72]}, "guest's Bader charge, e": -0.67, "guest's Bader volume, Å³": 15.1, "guest's moment, μB": 0.0, "relaxation volume, Å³": 11.6, "atoms around the guest (x y z from it, Å)": "Si 1.67 1.59 0.00; Si -2.23 0.60 0.00; Si 0.61 -2.23 0.00; Ti -1.53 -0.89 2.05; Ti -1.53 -0.89 -2.05; Ti 0.02 1.79 -2.05; Ti 0.02 1.79 2.05; Ti 1.56 -0.88 -2.05; Ti 1.56 -0.88 2.05; C 0.02 0.00 3.16; C 0.02 0.00 -3.16", "strain energy of the fixed cell, eV": 0.04}}}, "run_times": ["r²SCAN relaxation of the perfect supercell, in our DFT code (192 atoms): 189 s on 16 vCPUs (AMD EPYC).", "r²SCAN single points at the full cutoff, on the fine mesh with a search for lower electronic states, and on the coarse mesh, in our DFT code (192 atoms): 1,131 s on 32 vCPUs (AMD EPYC).", "single points in PBEsol, RPBE, optB86b-vdW, in our DFT code (192 atoms): 349 s on 8 vCPUs (AMD EPYC).", "relaxations of a reference crystal or molecule in each functional, in our DFT code, 10 runs (2 to 12 atoms): 4 to 38 s each on 8 vCPUs (AMD EPYC).", "a search for single sites' forms with the learned potential PET-OMat-S 1.0, which only proposes structures, 3 runs (192 atoms): 82 to 185 s each on 4 vCPUs (AMD EPYC).", "r²SCAN relaxations of one site, in our DFT code, 3 runs (192 atoms): 261 to 577 s each on 8 vCPUs (AMD EPYC 9755).", "r²SCAN single points at the full cutoff, on the fine mesh with a search for lower electronic states, and on the coarse mesh, in our DFT code, 6 runs (192 to 193 atoms): 52 to 65 s each on one H100.", "single points in PBEsol, RPBE, optB86b-vdW, in our DFT code, 4 runs (192 to 193 atoms): 13 to 31 s each on one H100.", "a search for forms and paths with the learned potential PET-OMat-S 1.0, which only proposes structures (193 atoms): 1,607 s on 8 vCPUs (Intel Xeon).", "a stretch of the search for the lowest path, which is many r²SCAN relaxations and elastic bands, in our DFT code (193 atoms): 736 s on one H100."]}